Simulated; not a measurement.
{"material": "P6₃/mmc BN(0001) on Fd-3m C(111)", "family": "junctions of semiconductors and insulators", "design": {"substrate": "C", "film": "BN", "fit": 1}, "method": "One abrupt interface between two stoichiometric slabs in vacuum, at 0 K, with the film strained to the substrate. Indices are on the axes of each space group's standard setting. Each crystal was relaxed beforehand in r²SCAN+rVV10 in VASP. The learned potential PET-MAD ranked its faces and endings, and with D3 chose the arrangement, and but for magnetic metals and some other magnets set the film's thinning and inner displacements and each slab's far face, which DFT holds as they are. r²SCAN+rVV10 in our DFT code (PAW, 480 eV, dipole correction) relaxed up to 6 Å on each side of the interface, and the same atoms of each slab alone, for up to three pairs of endings. The values are those of the pair with the highest work of separation less the cost of its two cuts, which is the potential's less what the bare slabs gain in DFT. A bare slab of diamond, Si, Ge or SiC is then run again, as a single point, from parallel spins on its atoms that lack a fourth neighbour. If that lowers it by over 0.02 J/m², the joined cell is run from the same start. A cell that spin lowers by over 0.005 J/m², and leaves with a force of over 0.3 eV/Å, is relaxed again with it, and each cell's lowest state counts. That is done for the first pair of endings, and for any other that trails it by less than the first's bare slabs gain plus 0.15 J/m², and their ranking then counts each joined cell's gain too. Band edges are those of the unstrained bulk crystals in HSE06, plus any spin–orbit shift, lined up by the atoms' potentials in each slab's middle, and followed to the interface along any field there.", "check_against_measurements": {"summary": "The valence offsets were compared with published measurements on 103 pairs, whatever face was measured, and the conduction offsets on 40, many of them derived from measured gaps. They were 0.91 and 0.93 eV off (root mean square). Half of the valence offsets were within 0.38 eV, but 19 missed by over 1 eV, and the worst by 3.9 eV. Sorted afterwards, those with a face that is said to be made neutral by a partly filled plane, or with a warning of a field, did no better than predicting no change, and those with a gap of over 6 eV were about 1.2 eV off. The work and the dipole are unchecked. About a fifth of the library was added after this comparison: most of its magnets, ordered alloys and semimetals, every crystal of over 24 atoms, and those with Pr, Nd or a noble gas.", "properties": {"valence offset": {"bar": "missed, with a mean error in a change of 0.92 eV, against a bar of 0.35 and 1.76 for predicting no change", "least_change_taken_as_resolved": "0.95 eV"}, "conduction offset": {"bar": "missed, with a mean error in a change of 0.70 eV, against a bar of 0.35 and 1.42 for predicting no change", "least_change_taken_as_resolved": "0.95 eV"}}}, "known_limit": "Our DFT code often warns that a k-mesh, which is shifted off Γ, lacks the crystal's symmetry. For 107 bulk crystals with that warning, the HSE06 gaps were within 0.1 eV of VASP's. Its effect on the slabs is untested.", "warnings": ["Nothing tests how far the two crystals would react in time, or whether this interface could be grown. Other faces, endings or oxygen contents can give very different values."], "caution": "Some of these results are doubtful; see the notes after them.", "substrate": {"formula": "C", "space_group": "Fd-3m", "lattice_lengths_A": [3.559, 3.559, 3.559], "face": "(111)", "cells_in_the_ending": 1, "outer_planes_before_relaxing": "C, C at 0.5 Å, C at 2.1 Å, C at 2.6 Å", "hse06_gap_eV": 5.3, "r2scan_rvv10_gap_without_spin_orbit_coupling_eV": 4.34, "spin_orbit_coupling_included": false, "bare_ionisation_energy_eV": null, "bare_electron_affinity_eV": null}, "film": {"formula": "BN", "space_group": "P6_3/mmc", "lattice_lengths_A": [2.502, 2.502, 6.471], "face": "(0001)", "cells_in_the_ending": 1, "outer_planes_before_relaxing": "BN, BN at 3.2 Å", "on_the_relaxed_bare_face": "each element's outermost atom lies at a depth of 0.0 Å for N and 0.0 Å for B", "note": "The lattice lengths are the unstrained crystal's, and the bare levels the strained film's.", "hse06_gap_eV": 5.5, "r2scan_rvv10_gap_without_spin_orbit_coupling_eV": 4.72, "spin_orbit_coupling_included": false, "bare_ionisation_energy_eV": 6.68, "bare_electron_affinity_eV": 1.18}, "fit": "1 cell of BN(0001) on 1 of C(111), with [2-1-10] along [10-1], in 5.5 Å² and 27 atoms; the film is strained by +0.6% and +0.6% in the plane and +0.5% along its normal", "values": {"valence_offset_eV": null, "conduction_offset_eV": null, "work_of_separation_J_per_m2": null, "shortest_distance_across_A": null, "interface_dipole_eV": null, "alignment": null}, "standard_errors": {}, "definitions": {"valence_offset_eV": "The film's valence edge less the substrate's.", "conduction_offset_eV": "The film's conduction edge less the substrate's.", "work_of_separation_J_per_m2": "The energy to part the interface into two relaxed slabs, with the film still strained.", "shortest_distance_across_A": "The shortest distance between an atom of the substrate and one of the film.", "interface_dipole_eV": "How far joining raises the film's levels against the substrate's, from where a common vacuum level puts them."}, "search": ["C ends, before relaxing and in one cell of its face, in C, C at 0.5 Å, C at 2.1 Å, C at 2.6 Å", "BN ends, before relaxing and in one cell of its face, in BN, BN at 3.2 Å", "the far face of C, away from the interface, is capped with hydrogen, which the count of atoms includes"], "other_endings": [], "bonding": null, "structure": {"cell_A": [[2.516, 0.0, 0.0], [-1.258, 2.179, 0.0], [0.0, 0.0, 46.08]], "symbols": "C C C C C C C C C C C C C C H B N B N B N B N B N B N", "substrate_atoms": 15, "positions_from_the_learned_potential_A": [[1.26, 0.73, 7.95], [0.0, 1.45, 8.44], [0.0, 1.45, 9.98], [-1.26, 2.18, 10.49], [0.0, 0.0, 12.03], [1.26, 0.73, 12.54], [1.26, 0.73, 14.08], [0.0, 1.45, 14.6], [0.0, 1.45, 16.14], [0.0, 0.0, 16.65], [2.52, 0.0, 18.19], [1.26, 0.73, 18.69], [1.26, 0.73, 20.28], [-0.0, 1.45, 20.7], [1.26, 0.73, 6.85], [1.04, 2.13, 39.23], [-0.22, 1.4, 39.23], [-0.24, 1.39, 35.9], [1.02, 2.12, 35.9], [1.02, 2.13, 32.52], [-0.23, 1.4, 32.52], [-0.23, 1.4, 29.27], [1.02, 2.13, 29.27], [1.03, 2.11, 25.93], [-0.23, 1.39, 25.94], [-0.0, 1.45, 22.57], [2.51, 0.0, 22.8]], "relaxed_positions_A": [[1.26, 0.73, 7.95], [0.0, 1.45, 8.44], [0.0, 1.45, 9.98], [-1.26, 2.18, 10.49], [0.0, 0.0, 12.03], [1.26, 0.73, 12.54], [1.26, 0.73, 14.08], [0.0, 1.45, 14.6], [0.0, 1.45, 16.14], [0.0, 0.0, 16.65], [2.51, -0.0, 18.2], [1.26, 0.73, 18.7], [1.26, 0.72, 20.29], [-0.0, 1.45, 20.72], [1.26, 0.73, 6.85], [1.06, 2.13, 39.07], [-0.19, 1.4, 39.07], [-0.22, 1.39, 35.74], [1.04, 2.12, 35.74], [1.05, 2.13, 32.36], [-0.21, 1.4, 32.36], [-0.21, 1.4, 29.1], [1.05, 2.13, 29.1], [1.1, 2.13, 25.83], [-0.15, 1.4, 25.83], [0.01, 1.44, 22.61], [2.52, -0.01, 22.82]], "largest_force_eV_per_A": 0.054}, "spins_of_the_dangling_bonds": ["from a start with parallel spins, and in our DFT code's spheres, the one atom with a dangling bond on C's joining face keeps 0.37 µB when it's bare, and next to none in the joined cell", "spin on the dangling bonds of its joining face lowers C's bare slab by 1.24 J/m², once it's relaxed again", "starting the dangling bonds with spin lowers the joined cell by next to nothing"], "notes_on_the_results": {"warnings": ["Alone, the slab of C has states deep in its gap, as a face that isn't fully reconstructed does. Its bare levels, the dipole and the work may therefore be far from a real surface's, and so may the line-up where the crystals hardly bond.", "The joined cell has next to no gap in r²SCAN, so the offsets depend on how the states there are filled.", "The dangling bonds' spins were started only in the collinear ways that the method names, on structures that were found without them. r²SCAN often favours magnetism too much, and the real face may have none."], "why_null": "Values of bare_ionisation_energy_eV, bare_electron_affinity_eV, work_of_separation_J_per_m2, interface_dipole_eV, valence_offset_eV, conduction_offset_eV, shortest_distance_across_A, alignment and bonding that aren't known to be sound are left out."}, "run_times": ["structure search with the learned potential PET-MAD and D3 (27 atoms): 113 s on 16 vCPUs (AMD EPYC).", "r²SCAN+rVV10 potentials and edges of a bulk crystal in our DFT code, 2 runs (2 to 4 atoms): 3 to 7 s each on 16 vCPUs (AMD EPYC).", "HSE06 band edges of a bulk crystal in our DFT code, 2 runs (2 to 4 atoms): 4 s each on 16 vCPUs (AMD EPYC).", "r²SCAN+rVV10 relaxation of a slab in our DFT code, 3 runs (12 to 27 atoms): 16 to 74 s each on 16 vCPUs (AMD EPYC).", "r²SCAN+rVV10 single point of a slab in our DFT code, 3 runs (12 to 27 atoms): 5 to 18 s each on 16 vCPUs (AMD EPYC, Intel Xeon).", "r²SCAN+rVV10 single point of a slab, from further starts of its spins, in our DFT code, 3 runs (15 to 27 atoms): 18 to 77 s each on 16 vCPUs (Intel Xeon).", "r²SCAN+rVV10 relaxation of a slab, from further starts of its spins, in our DFT code (15 atoms): 103 s on 16 vCPUs (Intel Xeon).", "HSE06 band edges of C, at listed points and over the zone, in our DFT code (2 atoms): 6 s on 16 vCPUs (AMD EPYC).", "HSE06 band edges of BN, at listed points and over the zone, in our DFT code (4 atoms): 6 s on 16 vCPUs (AMD EPYC)."]}